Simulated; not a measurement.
{"property": "ideal shear strength", "host": "Re", "host_structure": "hcp", "load": "shear on (0 0 0 1) along [2 -1 -1 0]", "series": ["Ideal strengths of hcp Re", "The ideal strength of hcp crystals in shear on (0 0 0 1) along [2 -1 -1 0]"], "definition": "The crystal's (0 0 0 1) planes, whose normal is z, are sheared evenly towards [2 -1 -1 0], which is x, with its atoms and the other five stresses relaxed. The ideal strength is the first peak of the true stress against the engineering strain, along a path that keeps the cell's periodicity and the symmetry that the load leaves. It is an upper bound for a crystal with no defects, and real ones usually fail far below it.", "method": "r²SCAN, PBEsol and RPBE each relaxed the crystal and followed its own path, in VASP 6.6.1 (a patched build), in a cell of 2 atoms with 13,122 k-points and Methfessel–Paxton smearing of 0.16 eV. All values are from plane waves to 600 eV and the PAW dataset Re_sv_GW (but Re_pv in PBEsol). Stresses were corrected for the basis's Pulay stress. An optimiser of ours relaxed whatever the load's symmetry leaves free, until what was left should change the stress by about 1% or 0.02 GPa, though a point, even the peak, can be some 6% high where the crystal is about to give way. The highest point was then nudged, within that symmetry, and relaxed again more tightly. A fall of under 2% or 0.12 GPa isn't counted as a peak. The peak is the highest calculated point, so its strain can be off by half a step, and its stress can be about 2% low. The runs had no spin, and at the highest stress a start from parallel moments found no lower state. There is no spin–orbit coupling, zero-point motion or temperature.", "known_errors": "On the cases calculated so far, the main method missed its check against published measurements, most of them taken from abstracts or at second hand: a crystal's lowest limit in shear differed from the stress at an indenter's first pop-in by 38% (1.9 GPa) at the median of 22 crystals, and was the higher in 12, and the order was right in 83% of the pairs whose measurements differ by over 30%. In a sample of cases, a finer k-mesh with less smearing moved most peaks by under 1%, but several metals' by up to 7%. Where a curve pauses, the mesh can also decide whether that pause counts as the first peak, and so change the value severalfold. Single points in a second code, our DFT code, on the same structures gave most peak stresses within 2%, and all over 1 GPa within 6%. A metal's first slope is less certain than its peak. ", "doubts": ["Some of these results are doubtful; see the notes after them."], "peak_stress_GPa": {"r2SCAN": 17.0, "PBEsol": 18.2, "RPBE": 16.2}, "agreement": "The methods span 2 GPa, or 12% of their mean size.", "strain_at_the_peak_percent": {"r2SCAN": 13.0, "PBEsol": 14.0, "RPBE": 14.0}, "how_the_path_ends": {"r2SCAN, PBEsol and RPBE": "The stress passes through a smooth peak."}, "earlier_instability": "Whether a distortion that the path forbids sets in earlier wasn't tested.", "peak_stress_over_modulus_under_this_load_r2SCAN": 0.103, "unstrained_crystal": {"space_group": "P6_3/mmc (194)", "conventional_cell_to_which_the_indices_refer": {"r2SCAN": {"a_ang": 2.756, "c_ang": 4.462, "gamma": 120.0}, "PBEsol": {"a_ang": 2.756, "c_ang": 4.453, "gamma": 120.0}, "RPBE": {"a_ang": 2.783, "c_ang": 4.499, "gamma": 120.0}}, "modulus_under_this_load_from_the_elastic_constants_r2SCAN_GPa": 165, "the_same_from_a_parabola_through_the_path's_first_three_points_r2SCAN_GPa": 166, "structure_r2SCAN": {"cell_ang": [[2.756, 0.0, 0.0], [-1.378, 2.387, 0.0], [0.0, 0.0, 4.462]], "atoms_ang": ["Re 0.000 1.591 1.115", "Re 1.378 0.796 3.346"]}}, "path_r2SCAN": {"columns": ["strain_percent", "stress_GPa", "energy_meV_per_atom", "volume_change_percent", "strain_along_z_percent", "the_Re–Re_bond_that_stretches_most_ang"], "rows": ["0.0 | 0.0 | 0.0 | 0.0 | 0.0 | 2.74", "1.4 | 2.31 | 1.5 | 0.0 | 0.0 | 2.756", "3.5 | 5.72 | 9.2 | 0.1 | 0.1 | 2.782", "7.0 | 11.2 | 36.5 | 0.3 | 0.3 | 2.828", "10.5 | 15.8 | 80.7 | 0.5 | 0.5 | 2.877", "12.2 | 16.9 | 107.5 | 0.7 | 0.4 | 2.903", "13.0 | 17.0 | 119.7 | 0.7 | 0.3 | 2.914", "14.0 | 16.8 | 135.4 | 0.8 | 0.2 | 2.929", "17.5 | 15.4 | 189.7 | 1.2 | 0.2 | 2.986"]}, "path_PBEsol_strain_percent_and_stress_GPa": "0.0 0.0; 1.4 2.46; 3.5 6.07; 7.0 11.8; 10.5 16.4; 12.2 17.8; 14.0 18.2; 15.8 18.0; 17.5 17.1", "path_RPBE_strain_percent_and_stress_GPa": "0.0 0.0; 1.4 2.2; 3.5 5.44; 7.0 10.6; 10.5 14.8; 12.2 16.0; 14.0 16.2; 15.8 16.0; 17.5 15.1", "at_the_highest_stress_r2SCAN": {"space_group": "C2/c (15)", "stresses_xx_yy_zz_yz_xz_xy_GPa_tension_positive": [-0.01, 0.0, -0.01, 0.0, 17.0, 0.0], "bonds_in_the_cell_with_their_lengths_unstrained_and_here_ang": ["2 Re–Re: 2.74 to 2.91", "4 Re–Re: 2.76 to 2.78", "2 Re–Re: 2.74 to 2.74", "2 Re–Re: 2.76 to 2.73", "2 Re–Re: 2.74 to 2.63"], "structure": {"cell_ang": [[2.733, 0.0, 0.0], [-1.367, 2.419, 0.0], [0.581, 0.0, 4.474]], "atoms_ang": ["Re 0.145 1.639 1.119", "Re 1.802 0.779 3.356"]}}, "notes_on_the_results": {"doubts": ["In r²SCAN this structure is unstable, or nearly so, even with no load: its lowest phonon is 0.86i THz at q = (0.667, -0.333, 0.5), and its stiffness's least eigenvalue 165 GPa. So the values are those of a crystal that may distort only as far as its cell and symmetry allow.", "The real crystal is stable. "]}, "run_times": ["r²SCAN relaxation of the crystal, in VASP (2 atoms): 520 s on 16 vCPUs (Intel Xeon).", "r²SCAN relaxations along the path, in VASP, 3 runs (2 atoms): 1,468 to 2,080 s each on 16 vCPUs (AMD EPYC, Intel Xeon).", "r²SCAN single point at the peak, and a trial of moments, in VASP (2 atoms): 2,258 s on 16 vCPUs (AMD EPYC).", "r²SCAN phonons and stiffness of the unstrained crystal, in VASP (36 atoms): 6,871 s on 32 vCPUs (AMD EPYC).", "PBEsol relaxation of the crystal, in VASP (2 atoms): 60 s on 16 vCPUs (AMD EPYC).", "PBEsol relaxations along the path, in VASP, 2 runs (2 atoms): 815 to 1,212 s each on 16 vCPUs (Intel Xeon).", "RPBE relaxation of the crystal, in VASP (2 atoms): 86 s on 16 vCPUs (AMD EPYC).", "RPBE relaxations along the path, in VASP, 2 runs (2 atoms): 641 to 1,239 s each on 16 vCPUs (AMD EPYC)."]}